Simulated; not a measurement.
{"material": "amorphous Si₅₂Mg₄₈ oxide", "family": "silicate, aluminate and oxynitride glasses", "design": {"Al": 0, "Mg": 48, "Sr": 0, "La": 0, "Y": 0, "Sc": 0, "Ta": 0, "Ti": 0, "nitrogen": 0}, "nominal_atomic_percent": {"Si": 20.64, "Mg": 19.05, "O": 60.32}, "method": "One small cell of this glass, which a learned potential quenched from the melt. r²SCAN in the DFT code relaxed the atoms without spin, in a cell whose volume the potential had set, and HSE06 was run on the result. A gap lies between a cell's highest filled and lowest empty levels at Γ, so tail and defect states count. The formation energy is from the elements' crystals and O₂ and N₂ molecules, with no correction. The quench is many orders of magnitude faster than any real melt's, and the glass has no hydrogen or pores, so a deposited film may be denser or lighter. This composition may crystallise or unmix when it is really melted.", "check_against_measurements": "None of these values has been checked against measurements.", "atoms_in_the_cell": {"Mg": 15, "O": 49, "Si": 17}, "shows_crystalline_order": false, "formation_energy_ev_per_atom": -2.929, "r2scan_gap_ev": 4.323, "hse06_gap_ev": 5.428, "relaxation": {"converged": true, "steps": 5, "energy_change_ev": -0.091, "largest_force_left_ev_per_angstrom": 0.022}, "structure_from_the_learned_potential": {"cubic_cell_side_angstrom": 10.151, "positions_angstrom": {"Mg": [[0.452, 2.159, 2.626], [2.32, 5.299, 8.367], [2.407, 4.203, 2.652], [4.143, 2.922, 7.285], [5.129, 1.063, 4.902], [3.204, 7.774, 9.796], [9.826, 1.906, 7.766], [4.663, 3.1, 0.036], [2.795, 10.103, 2.772], [7.569, 2.933, 1.807], [2.663, 7.282, 2.809], [8.205, 5.555, 6.993], [6.872, 2.377, 7.948], [4.931, 7.8, 7.027], [0.501, 6.043, 4.431]], "O": [[5.995, 5.675, 0.242], [4.077, 4.363, 1.563], [4.629, 0.682, 2.953], [9.646, 7.606, 0.609], [9.969, 4.966, 5.982], [0.786, 1.628, 9.269], [2.968, 7.334, 6.28], [1.707, 2.879, 1.332], [8.237, 0.862, 7.781], [5.546, 3.926, 8.529], [7.191, 4.966, 5.124], [8.847, 1.478, 2.405], [5.543, 9.34, 5.653], [5.937, 5.791, 2.84], [9.429, 9.069, 2.68], [2.863, 8.684, 4.117], [3.47, 1.808, 5.74], [0.749, 4.252, 9.352], [6.947, 9.886, 1.932], [7.849, 8.628, 6.592], [4.152, 8.927, 8.439], [4.044, 6.196, 8.757], [3.963, 6.993, 1.424], [0.836, 2.326, 6.087], [8.659, 4.03, 0.654], [0.599, 7.724, 5.305], [6.696, 9.311, 8.916], [7.105, 7.497, 4.424], [6.017, 2.049, 0.983], [0.762, 6.722, 2.636], [1.758, 8.837, 1.57], [0.627, 3.791, 3.807], [4.957, 6.251, 5.288], [9.375, 8.666, 8.521], [2.678, 5.648, 4.106], [6.615, 2.928, 3.502], [1.444, 7.061, 9.018], [8.658, 2.825, 5.247], [6.437, 6.338, 7.702], [1.795, 9.962, 6.15], [4.758, 10.011, 0.481], [7.741, 10.112, 4.371], [2.998, 3.218, 9.1], [9.147, 6.005, 8.786], [5.18, 1.349, 8.421], [6.132, 2.598, 6.06], [8.573, 3.606, 8.125], [1.689, 1.202, 3.829], [3.131, 4.681, 6.596]], "Si": [[8.277, 0.032, 2.819], [5.547, 5.552, 8.797], [8.05, 9.432, 7.995], [1.583, 2.864, 9.853], [4.968, 5.722, 1.516], [1.998, 1.268, 5.426], [10.122, 3.529, 5.279], [3.379, 5.87, 5.561], [0.316, 8.099, 1.89], [5.188, 10.0, 9.029], [7.11, 3.279, 4.951], [7.042, 8.923, 5.235], [6.288, 6.125, 4.358], [5.603, 0.629, 1.66], [9.237, 4.431, 9.392], [10.028, 7.367, 9.227], [1.975, 8.467, 5.469]]}}, "structure_relaxed_by_dft": {"cubic_cell_side_angstrom": 10.151, "positions_angstrom": {"Mg": [[0.468, 2.135, 2.614], [2.326, 5.33, 8.383], [2.438, 4.164, 2.682], [4.103, 2.925, 7.313], [5.131, 1.018, 4.931], [3.171, 7.826, 9.806], [9.831, 1.881, 7.763], [4.683, 3.11, 0.036], [2.816, 10.085, 2.768], [7.587, 2.922, 1.778], [2.679, 7.279, 2.813], [8.216, 5.536, 6.99], [6.871, 2.381, 7.935], [4.899, 7.798, 7.067], [0.495, 6.065, 4.43]], "O": [[5.99, 5.657, 0.245], [4.073, 4.379, 1.559], [4.662, 0.663, 2.955], [9.639, 7.599, 0.627], [9.954, 4.957, 5.945], [0.797, 1.646, 9.259], [2.962, 7.339, 6.287], [1.722, 2.869, 1.321], [8.225, 0.868, 7.777], [5.552, 3.941, 8.518], [7.182, 4.942, 5.138], [8.852, 1.485, 2.42], [5.559, 9.305, 5.69], [5.879, 5.803, 2.869], [9.488, 9.104, 2.695], [2.793, 8.687, 4.124], [3.47, 1.793, 5.757], [0.762, 4.276, 9.349], [6.979, 9.892, 1.894], [7.905, 8.628, 6.579], [4.101, 8.962, 8.435], [4.064, 6.227, 8.747], [3.96, 7.01, 1.404], [0.839, 2.334, 6.086], [8.667, 4.032, 0.637], [0.564, 7.703, 5.379], [6.652, 9.288, 8.843], [7.111, 7.463, 4.458], [6.028, 2.044, 0.971], [0.774, 6.764, 2.663], [1.786, 8.832, 1.539], [0.63, 3.776, 3.786], [4.951, 6.23, 5.332], [9.367, 8.701, 8.553], [2.675, 5.651, 4.12], [6.63, 2.96, 3.461], [1.429, 7.086, 9.014], [8.663, 2.803, 5.216], [6.463, 6.337, 7.711], [1.76, 9.963, 6.156], [4.753, 10.014, 0.476], [7.702, 10.086, 4.345], [3.009, 3.238, 9.116], [9.147, 6.015, 8.781], [5.178, 1.363, 8.428], [6.16, 2.551, 6.024], [8.588, 3.618, 8.116], [1.713, 1.195, 3.825], [3.11, 4.685, 6.614]], "Si": [[8.289, 0.028, 2.81], [5.555, 5.562, 8.795], [8.037, 9.436, 7.986], [1.59, 2.876, 9.841], [4.96, 5.741, 1.509], [1.992, 1.258, 5.427], [10.121, 3.515, 5.251], [3.365, 5.874, 5.578], [0.34, 8.114, 1.883], [5.167, 10.009, 9.015], [7.115, 3.256, 4.917], [7.052, 8.899, 5.244], [6.265, 6.098, 4.386], [5.624, 0.621, 1.644], [9.25, 4.442, 9.387], [10.009, 7.381, 9.236], [1.934, 8.462, 5.49]]}}, "run_times": ["a learned potential's quench at 7 K/ps in LAMMPS, 4 melts to a run, 4 runs (398 to 401 atoms): 4,022 to 4,281 s each on 4 vCPUs (AMD EPYC).", "a learned potential's quench of 6 small cells in LAMMPS (78 atoms): 286 s on 4 vCPUs (AMD EPYC).", "r²SCAN relaxation, 6 runs (78 to 81 atoms): 30 to 51 s each on 16 vCPUs (Intel Xeon).", "r²SCAN single point, 6 runs (78 to 81 atoms): 6 to 12 s each on 16 vCPUs (AMD EPYC, Intel Xeon).", "HSE06 single point, 6 runs (78 to 81 atoms): 20 to 64 s each on 16 vCPUs (Intel Xeon)."]}